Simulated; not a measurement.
{"property": "segregation of a dopant, solute or vacancy to a planar fault", "host": "GaP", "host_structure": "zinc-blende", "fault": "intrinsic stacking fault on (1 1 1)", "guest": "Sb on a site of P, neutral", "series": ["Guests on sites of P at the intrinsic stacking fault on (1 1 1) in zinc-blende GaP"], "definition": "A segregation energy is that of the cell with the guest at a site, less that with it at the reference, 12.2 Å from the fault's middle. A negative one means that the fault binds the guest. The record is for this charge alone, which needn't be the stable one.", "method": "r²SCAN in VASP 6.6.1, with plane waves and PAW, in a fixed periodic cell of 192 sites, in which the faults lie 25 Å apart and the guest 13.4 Å from its images. The learned potential PET-MAD, which knows no charge, relaxed 24 starts, with the guest or its neighbours pushed off each site. r²SCAN relaxed every atom, from each ideal site, shaken and without symmetry. It took the PAW files P, Ga and Sb_GW, and our own optimiser moved the atoms. Any Bader charges are critic2's, on VASP's grid, and any moments are within the PAW spheres. The plane waves had a cutoff of 350 eV, with Gaussian smearing of 0.01 eV, and energies are taken to zero width. The k-mesh was 2×2×1, shifted off Γ. Each final structure was run with and without spin, unless it had closed shells and a gap of over 0.4 eV, and the lower state kept. HSE06 and PBEsol repeated the main sites as single points on r²SCAN's structures, at 350 and 350 eV. The structures were scaled by 1.001 for PBEsol, which brings the pure host to that functional's own volume. HSE06 began from r²SCAN's spin, at the one k-point (¼, ¼, ¼) and with a coarser grid for the orbitals, and its energies add r²SCAN's change from those to its own mesh and grid. There is no spin–orbit coupling, and no vibration or temperature. Neighbours are listed out to 2.89 Å, or to 1.22 times the nearest one's distance if that is more. The clean fault's and the perfect crystal's values are from smaller cells, with their own meshes and cutoffs.", "known_errors": "No segregation energy has been checked against a measurement. Wider or longer cells moved ten guests' energies by 0.003 eV (3%) on average, and at most by 0.019. A search with about three times the starts, and harder shakes, changed one of 32 cases drawn at random by over 0.01 eV: an interstitial H, by 0.08. None of those guests had a lone pair. Any checks and tests that are quoted were made in another program, our DFT code, on like cells. On 33 cases in semiconductors, the two programs' segregation energies differed on average by 0.005 eV (2%) in r²SCAN and 0.004 (2%) in HSE06, and at most by 0.04 of 1.5 eV.", "segregation_energy_on_the_site_nearest_the_fault's_middle_eV": {"r2SCAN": -0.042, "HSE06": -0.036, "PBEsol": -0.037}, "agreement": "The methods agree on the sign. They span 0.006, or 16% of their mean size.", "sites": [{"height_ang": -0.4, "segregation_energy_eV": {"r2SCAN": -0.042, "HSE06": -0.036, "PBEsol": -0.037}, "r2SCAN": {"without_the_guest": {"stacking": "hexagonal", "neighbours_ang": "3 Ga at 2.369, 1 Ga at 2.377"}, "neighbours_ang": "3 Ga at 2.560, 1 Ga at 2.566", "move_off_the_site_ang": 0.01, "bader_charge_e": -0.4, "gap_on_a_mesh_that_misses_the_band_edges_eV": 2.0}}, {"height_ang": 2.78, "segregation_energy_eV": {"r2SCAN": -0.032, "HSE06": -0.028, "PBEsol": -0.028}, "r2SCAN": {"without_the_guest": {"stacking": "hexagonal", "neighbours_ang": "3 Ga at 2.368, 1 Ga at 2.377"}, "neighbours_ang": "3 Ga at 2.556, 1 Ga at 2.566", "move_off_the_site_ang": 0.0, "bader_charge_e": -0.4, "gap_on_a_mesh_that_misses_the_band_edges_eV": 2.0}}, {"height_ang": -3.57, "segregation_energy_eV": {"r2SCAN": -0.009}, "r2SCAN": {"without_the_guest": {"stacking": "cubic", "neighbours_ang": "4 Ga at 2.368"}, "neighbours_ang": "4 Ga at 2.557", "move_off_the_site_ang": 0.01, "bader_charge_e": -0.4, "gap_on_a_mesh_that_misses_the_band_edges_eV": 2.0}}, {"height_ang": 5.93, "segregation_energy_eV": {"r2SCAN": -0.001}, "r2SCAN": {"without_the_guest": {"stacking": "cubic", "neighbours_ang": "4 Ga at 2.367"}, "neighbours_ang": "4 Ga at 2.554", "move_off_the_site_ang": 0.0, "bader_charge_e": -0.4, "gap_on_a_mesh_that_misses_the_band_edges_eV": 2.03}}, {"height_ang": -9.88, "segregation_energy_eV": {"r2SCAN": 0.0}, "r2SCAN": {"without_the_guest": {"stacking": "cubic", "neighbours_ang": "4 Ga at 2.367"}, "neighbours_ang": "4 Ga at 2.555", "move_off_the_site_ang": 0.0, "bader_charge_e": -0.4, "gap_on_a_mesh_that_misses_the_band_edges_eV": 2.04}}, {"height_ang": 12.24, "role": "the reference", "stands_at_eV": 0.0, "r2SCAN": {"without_the_guest": {"stacking": "cubic", "neighbours_ang": "4 Ga at 2.367"}, "neighbours_ang": "4 Ga at 2.555", "move_off_the_site_ang": 0.0, "bader_charge_e": -0.4, "gap_on_a_mesh_that_misses_the_band_edges_eV": 2.06}}], "change_in_the_fault's_energy_for_each_percent_of_those_sites_mJ_per_m2": {"about": "It's an estimate for dilute guests spread at random, with no segregation. One part sums the energies on the 4 atomic planes of P nearest the fault, and is uncertain by about 0.2, from the reference alone. The other is from the fault's own stress, as each per cent changes the lattice by +0.116%, taken as alike along all axes.", "r2SCAN": -0.1, "its_parts": {"from_the_sites": -1.0, "from_the_lattice": 0.9}}, "relaxation_volume_at_the_reference_from_the_cell's_pressure_r2SCAN_ang3": 14.3, "clean_fault_r2SCAN": {"energy_mJ_per_m2": 45.1, "expansion_along_the_normal_ang": 0.031, "volume_for_each_site_ang3": 20.44}, "perfect_crystal_r2SCAN": {"space_group": "F-43m (216)", "unstrained_cell_to_which_the_indices_refer": {"a_ang": 5.466, "b_ang": 5.466, "c_ang": 5.466, "alpha": 90.0, "beta": 90.0, "gamma": 90.0}, "bulk_modulus_at_fixed_shape_and_sites_GPa": 91, "unstrained_gap_on_its_own_denser_mesh_eV": 1.9}, "structures_r2SCAN": {"about": "The atoms are those nearest the guest, in Å from it, with z along the fault's normal.", "cell_ang": [[11.596, -6.695, 0.0], [0.0, 13.39, 0.0], [0.0, 0.0, 25.28]], "at_a_height_of_-0.4_ang": ["Sb 0.000 0.000 0.000", "Ga 2.084 1.203 0.871", "Ga 0.001 -2.407 0.871", "Ga -2.084 1.203 0.872", "Ga 0.000 0.000 -2.566", "P 1.964 3.389 0.014", "P -1.953 -3.396 0.014", "P -3.917 0.005 0.014", "P -1.963 3.389 0.014", "P 3.918 0.005 0.014", "P 1.954 -3.396 0.014", "P 0.000 -2.261 -3.212", "P -1.958 1.131 -3.212", "P 1.959 1.130 -3.212", "P 1.961 1.132 3.228", "P -1.960 1.131 3.229", "P 0.000 -2.265 3.229", "Ga 0.001 0.000 3.953"], "at_the_reference": ["Sb 0.000 0.000 0.000", "Ga -2.084 -1.203 0.854", "Ga 0.000 2.407 0.855", "Ga 2.084 -1.203 0.855", "Ga 0.000 0.001 -2.558", "P 3.915 -0.003 0.002", "P 1.961 -3.389 0.002", "P 1.955 3.393 0.002", "P -1.961 -3.390 0.002", "P -3.916 -0.003 0.002", "P -1.955 3.393 0.002", "P 0.000 -2.261 -3.203", "P 1.958 1.131 -3.204", "P -1.959 1.131 -3.204", "P -1.961 -1.133 3.203", "P 0.000 2.265 3.203", "P 1.962 -1.134 3.203"]}, "run_times": ["r²SCAN relaxation of the perfect crystal, in VASP (2 atoms): 101 s on 16 vCPUs (AMD EPYC).", "r²SCAN relaxation of a fault, with single points of it and of the perfect crystal, in VASP (16 atoms): 379 s on 32 vCPUs (AMD EPYC).", "a search of a guest's sites and forms on the learned potential PET-MAD (192 atoms): 144 s on 16 vCPUs (AMD EPYC).", "r²SCAN runs of the wide cell without a guest, in VASP, 2 runs (192 atoms): 636 to 2,044 s each on 32 vCPUs (AMD EPYC, Intel Xeon).", "r²SCAN relaxation and single point of a guest at one site, in VASP, 6 runs (192 atoms): 1,354 to 1,761 s each on 32 vCPUs (AMD EPYC, Intel Xeon).", "HSE06 single points on r²SCAN's structures, in VASP, 3 runs (192 atoms): 2,040 to 2,605 s each on 32 vCPUs (AMD EPYC).", "PBEsol search for the perfect crystal's volume, in VASP (2 atoms): 11 s on 16 vCPUs (AMD EPYC).", "PBEsol single points on r²SCAN's structures, in VASP, 3 runs (192 atoms): 231 to 234 s each on 32 vCPUs (AMD EPYC, Intel Xeon)."]}